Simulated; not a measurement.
{"subject": "Segregation of Ti to the Σ5 (210)[001] symmetric tilt boundary of Al (fcc)", "series": ["Guests at the Σ5 (210)[001] symmetric tilt boundary of Al (fcc), in which the guest changes", "Ti at the grain boundaries of Al (fcc), in which the boundary changes", "Ti at the Σ5 (210)[001] symmetric tilt boundary of fcc metals, in which the host changes"], "method": "Plane-wave PAW r²SCAN, at a cutoff of 360 eV, with no spin–orbit coupling, zero-point energy or entropy. The periodic cell has 160 sites and one guest for every 0.89 nm² of the boundary, 8.9 Å from its images. Its size is fixed, and its second boundary, whose atoms are held, is 14.8 Å away. The learned potential PET-MAD proposed forms at the boundary from 20 starts. r²SCAN relaxed 6 of those forms, mostly the likeliest to be lowest. The perfect crystal, in a cell of 256 sites, was searched likewise. The starts had the guest both on sites and in holes, and an atom that it replaces goes to the perfect crystal. A guest beside a vacancy wasn't tried, and a large one may lie lower there. Relaxations ran to 0.015 eV/Å, looser than the program's default, on 4 k-points with a Gaussian smearing of 0.25 eV. Each energy is a single point on 21 k-points, at a smearing of 0.15 eV, with a search for lower electronic states, extrapolated to no smearing. In those the program solves a few k-points and interpolates to the rest, which isn't its default, and the search's trials take a coarser mesh. The other cells' meshes are about as dense. The other methods are such single points on r²SCAN's lowest structures, scaled to their own volume of Al: PBEsol (330 eV, lengths × 1.0048) and RPBE (330 eV, lengths × 1.0177). Neighbours are an element's atoms up to 1.25 times as far as its nearest. A Bader charge is left out where the program warned that the basins are ill-defined. A segregation energy is a form's energy less that of the guest's lowest form in the perfect crystal, so a negative one means that the boundary binds it. Whether the guest would dissolve or precipitate isn't tested.", "known_errors": "In our tests on 14 cases in metals, twice the area moved the lowest segregation energy by 0.04 eV on average (6% of the mean size, and at most 0.20 eV), and the change in the work of separation by 0.05 eV on average (5% of the mean size, and at most 0.39 eV). Harder searches on other potentials found a form over 0.05 eV lower, in the bulk or at the boundary, in none of 40 random cases, and on the faces in 1 of 40.", "lab_check": "This sort missed its lab check, of segregation energies in metals. Differences between guests' enthalpies in one metal were off by 0.43 eV, or 139% of their measured size. The median of three of our higher-energy boundaries stood for a polycrystal. Ours is the lowest site's energy at 0 K, while a measurement is made hot, and averages over many sites.", "clean_boundary": {"method": "r²SCAN", "crystal": "fcc", "sigma": 5, "disorientation_deg": 36.87, "energy_J_m2": 0.65, "excess_volume_A": 0.49, "work_of_separation_J_m2": 1.67, "roomiest_hole_radius_A": 2.34, "roomiest_hole_radius_in_the_bulk_A": 2.0, "repeat_in_coincidence_cells": 1, "found_by": "A search of 1,592 trials on interatomic potentials, ranked by the learned PET-MAD, varied the grains' slide, the boundary's number of atoms and its repeat, at the crystal's composition. r²SCAN relaxed the lowest candidates, and this is the lowest of those that ended soundly, or the simplest that ties with it."}, "doubts": ["Some of these results are doubtful; see the notes after them."], "in_the_perfect_crystal": [{"form": "in place of Al", "r²SCAN": {"site_without_the_guest": {"neighbours": "12 Al at a mean 2.82 Å", "Voronoi_volume_A3": 15.9}, "guest_to_neighbours_A": {"Al": [2.8, 2.8, 2.8, 2.8, 2.8, 2.8, 2.8, 2.8, 2.8, 2.8, 2.81, 2.81]}, "guest_Voronoi_volume_A3": 15.6, "largest_move_of_the_host_A": 0.03, "guest_Bader_charge_e": 0.91}}], "at_the_boundary": [{"form": "in place of Al, 2.9 Å from the plane", "such_places_per_nm2": 11.21, "r²SCAN": {"site_without_the_guest": {"neighbours": "12 Al at a mean 2.84 Å", "Voronoi_volume_A3": 16.1}, "guest_to_neighbours_A": {"Al": [2.73, 2.73, 2.79, 2.79, 2.79, 2.8, 2.82, 2.82, 2.84, 2.85, 2.87, 2.93]}, "guest_Voronoi_volume_A3": 15.7, "largest_move_of_the_host_A": 0.13, "guest_Bader_charge_e": 0.91, "segregation_energy_eV": -0.19}}, {"form": "in place of Al, 3.8 Å from the plane (the tightest site)", "such_places_per_nm2": 11.21, "r²SCAN": {"site_without_the_guest": {"neighbours": "12 Al at a mean 2.82 Å", "Voronoi_volume_A3": 15.9}, "guest_to_neighbours_A": {"Al": [2.72, 2.78, 2.79, 2.79, 2.79, 2.8, 2.8, 2.8, 2.82, 2.82, 2.84, 2.84]}, "guest_Voronoi_volume_A3": 15.5, "largest_move_of_the_host_A": 0.08, "segregation_energy_eV": -0.07}}, {"form": "in place of Al, on the plane (the roomiest site)", "such_places_per_nm2": 5.61, "r²SCAN": {"site_without_the_guest": {"neighbours": "12 Al at a mean 2.97 Å", "Voronoi_volume_A3": 19.2}, "guest_to_neighbours_A": {"Al": [2.89, 2.89, 2.9, 2.9, 2.91, 2.91, 2.94, 2.95, 2.95, 2.95, 2.99, 2.99]}, "guest_Voronoi_volume_A3": 18.4, "largest_move_of_the_host_A": 0.07, "segregation_energy_eV": 0.2}}, {"form": "in place of Al, 2.0 Å from the plane", "such_places_per_nm2": 11.21, "r²SCAN": {"site_without_the_guest": {"neighbours": "11 Al at a mean 2.85 Å", "Voronoi_volume_A3": 17.5}, "guest_to_neighbours_A": {"Al": [2.75, 2.78, 2.78, 2.79, 2.79, 2.79, 2.83, 2.83, 2.84, 2.92, 2.92]}, "guest_Voronoi_volume_A3": 17.1, "largest_move_of_the_host_A": 0.08, "guest_Bader_charge_e": 0.91, "segregation_energy_eV": 0.4}}, {"form": "on a site of Al, whose atom it has pushed into a hole, 2.0 Å from the plane", "such_places_per_nm2": 11.21, "r²SCAN": {"site_without_the_guest": {"neighbours": "11 Al at a mean 2.85 Å", "Voronoi_volume_A3": 17.5}, "guest_to_neighbours_A": {"Al": [2.58, 2.72, 2.74, 2.75, 2.75, 2.75, 2.76, 2.76, 2.91, 2.91, 3.02, 3.03]}, "guest_Voronoi_volume_A3": 15.4, "largest_move_of_the_host_but_for_the_pushed_atom_A": 0.31, "segregation_energy_eV": 0.46}}, {"form": "in place of Al, 1.3 Å from the plane", "such_places_per_nm2": 11.21, "r²SCAN": {"site_without_the_guest": {"neighbours": "10 Al at a mean 2.80 Å", "Voronoi_volume_A3": 16.9}, "guest_to_neighbours_A": {"Al": [2.58, 2.71, 2.73, 2.73, 2.74, 2.75, 2.76, 2.85, 2.9, 2.9]}, "guest_Voronoi_volume_A3": 16.5, "largest_move_of_the_host_A": 0.1, "guest_Bader_charge_e": 0.8, "segregation_energy_eV": 0.54}}], "lowest_form": {"segregation_energy_eV": {"r²SCAN": -0.19, "PBEsol": -0.13, "RPBE": -0.12}, "agreement": "The methods agree on the sign. In r²SCAN, PBEsol and RPBE the boundary binds the guest. They span 0.07 eV, or 37% of the largest."}, "cohesion": {"method": "The cell is parted at the weakest cut that was found for the clean boundary (others may be as weak) by 13 Å of vacuum, with a dipole correction, and relaxed. The change in the work of separation is the guest's energy on the faces less that in its lowest form at the boundary (Rice and Wang's measure), so a positive one strengthens it and a negative one embrittles it. This is ideal brittle parting, with no plasticity, and it matters only as far as the guest gathers there. r²SCAN relaxed 3 of the potential's forms on the faces.", "lab_check": "This sort passed its lab check, of the sign of a guest's effect on cohesion in metals. Most of those measurements are loose, and the size of the change is unchecked.", "with_the_guest_in_its_lowest_form_on_or_just_under_either_face": {"form": "in place of Al, 2.6 Å beneath the outermost plane of a face", "r²SCAN": {"site_without_the_guest": {"neighbours": "12 Al at a mean 2.83 Å", "Voronoi_volume_A3": 15.9}, "guest_to_neighbours_A": {"Al": [2.75, 2.75, 2.76, 2.77, 2.8, 2.8, 2.8, 2.82, 2.83, 2.83, 2.86, 2.86]}, "guest_Voronoi_volume_A3": 15.5, "largest_move_of_the_host_A": 0.14, "guest_Bader_charge_e": 0.9, "change_in_work_function_eV": 0.05, "segregation_energy_eV": 0.05}, "change_in_work_of_separation_eV_per_guest": {"r²SCAN": 0.25, "PBEsol": 0.23, "RPBE": 0.23}, "at_this_coverage": {"r²SCAN": {"J_m2": 0.04, "percent_of_the_clean_work": 2.7}}, "agreement": "The methods agree on the sign. In r²SCAN, PBEsol and RPBE it raises the work of separation of the boundary. They span 0.02 eV, or 8% of the largest."}, "with_the_guest_left_where_that_cut_finds_it": "the same form"}, "structure": {"about": "The lowest form at the boundary, relaxed in r²SCAN, in Å, from the guest outwards. The boundary is normal to z.", "cell": [[9.987, 4.466, 0.0], [0.0, 8.932, 0.0], [0.0, 0.0, 29.565]], "atoms": "Ti 0.00 0.00 0.00; Al 2.03 0.90 1.59; Al -2.03 0.91 1.59; Al 1.99 -1.75 0.86; Al -2.00 -1.74 0.87; Al 0.00 -2.61 -0.99; Al 0.00 2.65 0.89; Al 1.97 -0.85 -1.82; Al -1.98 -0.85 -1.82; Al -1.97 1.80 -0.97; Al 1.97 1.81 -0.97; Al -0.01 0.91 -2.72; Al 0.01 -0.80 2.82; Al 0.00 -3.62 1.55; Al 4.04 0.02 -0.05; Al -4.05 0.02 -0.05; Al -0.01 -1.74 -3.67; Al 0.00 3.62 -1.86; Al 2.01 1.02 4.13; Al -2.03 1.02 4.13; Al 3.99 -2.61 -0.99; Al -3.99 -2.62 -1.00; Al 1.97 4.46 -0.07; Al -1.97 -4.47 -0.07; Al 3.98 2.70 0.89; Al -1.99 -3.52 -2.76; Al 1.98 -3.52 -2.76; Al 3.99 0.92 -2.73; Al -4.00 0.92 -2.73; Al 1.98 0.05 -4.53; Al -2.00 0.05 -4.53; Al 1.98 2.73 -3.63; Al -1.99 2.73 -3.63; Al 4.00 -0.87 2.82; Al -4.00 -0.87 2.81; Al 2.00 3.60 2.85; Al -0.01 -3.43 4.08; Al 1.99 -1.66 4.79; Al -2.01 -1.66 4.79; Al -3.94 -3.54 1.57; Al -0.01 2.80 4.80; Al 3.99 -1.73 -3.65; Al 3.97 3.61 -1.85; Al -4.00 -1.74 -3.64; Al -0.01 0.10 5.73; Al -0.01 1.84 -5.44; Al -0.01 -4.41 -4.56; Al -2.01 -5.33 2.85; Al 1.99 -2.63 -5.45; Al -2.01 -2.63 -5.45; Al -0.01 -0.82 -6.35; Al -4.03 -3.47 4.11; Al 3.93 5.39 1.57; Al 3.99 2.80 4.83; Al -3.97 -5.32 -1.85; Al 3.98 1.84 -5.42; Al -4.00 1.84 -5.42; Al 3.98 0.09 5.75; Al -4.00 0.09 5.75; Al -0.01 -2.55 6.67; Al 1.98 1.92 6.69; Al -2.00 1.92 6.69; Al -3.99 -6.23 0.89; Al -2.00 -4.36 5.73; Al -4.00 -4.41 -4.54; Al 3.99 -0.82 -6.33; Al -4.01 -0.82 -6.33; Al 3.99 4.52 -4.54; Al 1.99 0.97 -7.23; Al -2.01 0.97 -7.23; Al 1.99 3.64 -6.34; Al 1.98 4.57 5.74; Al 1.99 -0.78 7.54; Al -2.00 -0.78 7.54; Al 3.99 5.46 4.11; Al -0.01 -3.50 -7.24; Al 3.98 -2.56 6.69; Al -4.00 -2.56 6.69; Al -0.01 3.69 7.54; Al -2.01 -5.29 -6.33; Al -0.01 1.00 8.44; Al 1.99 -1.73 -8.10; Al -2.01 -1.72 -8.10; Al -0.01 2.74 -8.10; Al -4.01 -6.13 4.83; Al -4.01 -3.49 -7.23; Al -0.01 0.10 -9.03; Al 3.98 3.68 7.55; Al 1.99 -3.47 8.44; Al -2.00 -3.47 8.44; Al 3.99 1.00 8.44; Al -4.00 1.00 8.44; Al 3.98 2.74 -8.09; Al -0.01 -1.67 9.33; Al 3.98 0.10 -9.04; Al -4.00 0.10 -9.04; Al 3.99 5.44 -7.24; Al 1.99 2.79 9.34; Al -2.01 2.79 9.34; Al -4.00 -5.25 7.55; Al -2.01 -4.37 -9.03; Al 3.98 -1.67 9.34; Al -4.00 -1.67 9.34; Al -0.01 -2.59 -9.97; Al 1.99 4.57 -9.03; Al 1.99 1.87 -9.97; Al -2.01 1.87 -9.97; Al 1.98 0.10 10.24; Al -2.01 0.10 10.23; Al 1.99 -0.80 -10.67; Al -2.01 -0.80 -10.67; Al -4.01 -6.19 -8.09; Al 3.98 -2.59 -9.97; Al -4.01 -2.59 -9.97; Al -0.01 -4.36 10.23; Al -0.01 3.67 -10.67; Al -0.01 1.89 11.13; Al 1.98 -2.58 11.13; Al -2.01 -2.58 11.13; Al -4.01 -4.36 10.23; Al 3.98 4.57 10.24; Al 3.98 3.67 -10.67; Al 3.98 1.89 11.13; Al -4.01 1.89 11.13; Al -0.01 1.02 -11.94; Al -0.01 -0.79 12.03; Al -4.01 -5.26 -10.67; Al 1.99 -3.44 -11.94; Al -2.01 -3.44 -11.94; Al 3.98 1.02 -11.94; Al -4.01 1.02 -11.94; Al 3.98 -0.79 12.03; Al -4.01 -0.79 12.03; Al 1.98 3.68 12.03; Al 1.98 1.00 12.92; Al -2.01 1.00 12.92; Al -2.01 -5.25 12.03; Al -0.01 -3.47 12.92; Al 1.99 -0.80 -13.21; Al -2.01 -0.80 -13.21; Al -0.01 3.67 -13.21; Al -4.01 -3.47 12.92; Al 1.99 -1.71 13.78; Al -2.01 -1.71 13.78; Al -0.01 2.76 13.78; Al -0.01 -2.59 -13.90; Al 1.99 1.87 -13.90; Al -2.01 1.87 -13.90; Al 3.98 3.67 -13.21; Al 3.98 5.46 12.92; Al 3.98 2.76 13.78; Al 3.98 -2.59 -13.90; Al -4.01 -2.59 -13.90; Al -0.01 0.11 14.72; Al -4.01 -5.26 -13.21; Al 3.98 0.11 14.72; Al -4.01 0.11 14.72; Al -2.01 -4.36 14.72; Al 1.99 4.58 14.72; Al -4.01 -6.17 13.78"}, "notes_on_the_results": {"doubts": ["In our tests transition metals in aluminium still felt their images in cells of this size, so the values may be off by about 0.1 eV, which can be all of a weak binding."]}, "run_times": ["relaxations with the learned potential PET-MAD, which propose the guest's sites, 3 runs (160 to 256 atoms): 145 to 331 s each on 16 vCPUs (AMD EPYC, Intel Xeon).", "r²SCAN relaxation, 17 runs (160 to 257 atoms): 35 to 487 s each on 8 vCPUs (AMD EPYC, AMD EPYC 9755, Intel Xeon).", "r²SCAN single point, with a search for lower electronic states, in the DFT code, 2 runs (160 to 256 atoms): 18 to 27 s each on one H200.", "r²SCAN single point, with a search for lower electronic states, in the DFT code (256 atoms): 140 s on 32 vCPUs (AMD EPYC).", "PBEsol stresses of the perfect crystal, for its lattice, in the DFT code (1 atoms): 4 s on 16 vCPUs (AMD EPYC).", "PBEsol single point, with a search for lower electronic states, in the DFT code, 2 runs (256 atoms): 14 to 16 s each on one H100.", "RPBE stresses of the perfect crystal, for its lattice, in the DFT code (1 atoms): 4 s on 16 vCPUs (AMD EPYC).", "RPBE single point, with a search for lower electronic states, in the DFT code, 2 runs (256 atoms): 14 to 18 s each on one H100.", "r²SCAN single point, with a search for lower electronic states, in the DFT code, 8 runs (160 to 161 atoms): 126 to 327 s each on 16 vCPUs (AMD EPYC, Intel Xeon, Intel Xeon 6975P-C).", "PBEsol single point, with a search for lower electronic states, in the DFT code, 4 runs (160 atoms): 129 to 667 s each on 16 vCPUs (AMD EPYC, AMD EPYC 9755, Intel Xeon).", "RPBE single point, with a search for lower electronic states, in the DFT code, 4 runs (160 atoms): 185 to 217 s each on 16 vCPUs (AMD EPYC 9755, Intel Xeon, Intel Xeon 6975P-C)."]}